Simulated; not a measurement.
{"formula": "Ca3Si9B36C", "space_group": "R3m", "property": "pair of antisites", "of": {"defect": "B and Si on each other's sites", "charge": 0}, "method": {"name": "r²SCAN supercell, relaxed in a fixed cell", "program": "dft", "known_error": "It wasn't checked against measurement; in our tests larger cells changed it by up to 0.52 eV, and may change it by more where the two atoms aren't neighbours or leave their sites."}, "notes": ["Two nearby atoms of unlike elements, from among B, Ca and Si, were exchanged in a supercell of 98 atoms that repeats every 10.1 Å, and all atoms were relaxed in the fixed cell.", "Only the neutral defect was calculated, though in a crystal with a gap a charged one may cost less.", "An element's sites are numbered in the order in which the structure lists them.", "The remaining notes are on the crystal's structure and ground state.", "The gap in r²SCAN is typically 20 to 30% too narrow, by our tests."], "structure": {"cell": {"a": 10.146, "c": 16.558}, "sites": [["Ca", "9b", 0.1661, 0.8339, 0], ["Si", "3a", 0, 0, 0.0945], ["Si", "3a", 0, 0, 0.2364], ["Si", "3a", 0, 0, 0.7116], ["Si", "9b", 0.1325, 0.8675, 0.2728], ["Si", "9b", 0.1999, 0.8001, 0.7288], ["B", "9b", 0.0858, 0.9142, 0.5632], ["B", "9b", 0.1432, 0.8568, 0.3982], ["B", "9b", 0.1855, 0.8145, 0.6034], ["B", "9b", 0.2366, 0.7634, 0.4367], ["B", "18c", 0.0007, 0.1783, 0.8642], ["B", "18c", 0.0069, 0.2952, 0.5518], ["B", "18c", 0.0393, 0.3631, 0.4505], ["B", "18c", 0.1603, 0.4908, 0.1356], ["C", "3a", 0, 0, 0.6006]], "relaxed_in": "r²SCAN", "starting_structure": "a guess, made by putting other elements into another crystal's structure, and relaxing or resizing it with learned potentials"}, "values": {"energy_to_exchange_two_nearby_atoms_eV": 1.43}, "ground_state": {"method": "r²SCAN", "program": "dft", "energy_above_hull_meV_per_atom": 0, "magnetic_order": "none"}, "notes_on_the_results": {"notes": ["The cheapest pair that stays exchanged is B6–Si4 (2.04 Å), whose exchange takes 1.43 eV.", "The mean distance to the atoms that were nearest to each site goes from 1.80 to 2.05 Å with Si on B6's site (5 B) and from 2.05 to 1.91 Å with B on Si4's site (2 B and 1 Si).", "The crystal's gap in r²SCAN is 1.87 eV, and the swap leaves no level deep in it, and no free electrons or holes.", "A learned potential (PET-OMat) gave DFT its first guesses, and found no other low minimum by pushing the atoms around this pair, leaving aside any in which it goes back. Also relaxed: B7–Si5 (2.05 Å), 0.09 eV higher; B3–Si5 (2.09 Å), 0.14 eV higher; B2–Si4 (2.09 Å), 0.16 eV higher; B4–Si3 (1.96 Å), 0.19 eV higher; B1–Si3 (2.88 Å), 0.54 eV higher; B1–Si4 (3.15 Å), 0.59 eV higher; B1–Si5 (3.40 Å), 0.79 eV higher; B1–Si2 (5.27 Å), 0.80 eV higher; B3–Si1 (3.68 Å), 0.83 eV higher; B1–Si1 (5.45 Å), 0.84 eV higher; B3–Si4 (3.40 Å), 0.86 eV higher; B1–Si1 (5.73 Å), 0.90 eV higher; and 15 more. Ca–Si5 (2.87 Å), B7–Ca (2.82 Å), B6–Ca (2.84 Å), B5–Ca (2.77 Å), B2–Ca (2.95 Å), B3–Ca (2.96 Å) and B8–Ca (2.78 Å) don't count, since on relaxing one of the two atoms goes back to its own site. Further pairs were relaxed only with that potential, which puts B5–Si5 (3.49 Å), B6–Si2 (3.67 Å), B5–Si2 (4.43 Å) and 47 more higher, though it can misrank them."]}, "run_times": {"this_property": ["The learned potential PET-OMat, relaxations of a supercell with an antisite pair, 2 runs (98 atoms): 2.3 min (14 defect positions) and 3.1 min (69 defect positions) on 16 vCPUs (AMD EPYC).", "r²SCAN relaxation in a fixed cell, 48 runs (98 atoms, 2×2×2 k-mesh): from 12 s (5 steps) to 1.8 min (27 steps) on 16 vCPUs (AMD EPYC), summing to 30 min.", "r²SCAN single point, 83 runs: from 11 s (49 atoms, 50 k-points) to 2.0 min (98 atoms, 25 k-points, spin-polarised) on 16 vCPUs (AMD EPYC), summing to 49 min.", "r²SCAN single point (49 atoms, 16 k-points): 17 s on 4 vCPUs (AMD EPYC).", "Together these used 23 vCPU-hours.", "Its runs, timed or not, include those on the perfect crystal."]}}